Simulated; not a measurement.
{"formula": "Sc4Ru3Al", "space_group": "R-3m", "property": "orbital make-up of the electronic states", "method": {"name": "r²SCAN, with Löwdin's projections of the states", "program": "our DFT code", "known_error": "In our tests on 61 crystals, our DFT code and VASP agreed within 0.05 eV on a centre and 1 point on a share nine times in ten, but another choice of orbitals often changes a share by 10 to 60% of itself, and typically moves a centre by 0.1 eV, or by 0.3 for an early metal's d and 0.7 for a metal's p."}, "notes": ["Our DFT code projects the states on free atoms' orbitals, made orthogonal by Löwdin's method, and our own script averages over energy, so counts and shares are approximate.", "A shell's centre is the mean energy of the middle 80% of its filled states, over all its element's atoms, and its marks are the means around their 10% and 90% points. Its count includes its share of the bonds, so a formally empty shell has one too.", "Energies are from the Fermi level, and states are counted down to −12 eV, or −17 for Sc 3d and Al 3p. A shell may have gaps between its marks, so its centre is a mean and needn't be a level. Weight in a distant band can pull a mark far out, and the centre too.", "Densities of states are of both spins, and are converged to about 5%, except beside narrow peaks and in dips. Those at the Fermi level are averaged over about 0.1 eV, so beside a steep edge they take in its tail.", "The rest of the states lies in shells that aren't named, such as most elements' outer s, or in no orbital, as between the atoms. Most metals' empty p shells aren't projected on, so their neighbours' counts and shares take in part of that weight.", "The d shell of Sc is wide enough to take in part of the neighbours' states, so its weight in the filled states and at the Fermi level can be too high."], "caution": "The crystal's structure or ground state is in some doubt; see the notes after the results.", "structure": {"cell": {"a": 4.569, "c": 22.464}, "sites": [["Sc", "6c", 0, 0, 0.1197], ["Sc", "6c", 0, 0, 0.371], ["Ru", "3a", 0, 0, 0], ["Ru", "6c", 0, 0, 0.2468], ["Al", "3b", 0, 0, 0.5]], "relaxed_in": "r²SCAN", "starting_structure": "a guess, made by putting other elements into another crystal's structure, and relaxing or resizing it with learned potentials"}, "values": {"filled_shells": {"Sc 3d": {"electrons_per_atom": 1.8, "centre_eV": -1.95, "lower_mark_eV": -3.5, "upper_mark_eV": -0.5}, "Ru 4d": {"electrons_per_atom": 7.5, "centre_eV": -1.96, "lower_mark_eV": -3.2, "upper_mark_eV": -1.0}, "Al 3p": {"electrons_per_atom": 2.5, "centre_eV": -2.34, "lower_mark_eV": -4.1, "upper_mark_eV": -0.6}}, "states_at_the_fermi_level_per_eV_per_atom": 0.49, "mean_states_per_eV_per_atom_in_ranges_from_the_fermi_level": {"−1.5 to 0 eV": 0.98, "−0.3 to 0 eV": 0.41, "0 to 0.3 eV": 0.56, "0 to 1.5 eV": 0.43}, "shares_at_the_fermi_level_percent": {"Sc 3d": 47, "Ru 4d": 21, "Al 3p": 10, "the rest": 22}, "states_at_the_fermi_level_per_eV_per_atom_of_its_element": {"Sc 3d": 0.47, "Ru 4d": 0.28, "Al 3p": 0.38}}, "ground_state": {"method": "r²SCAN", "program": "our DFT code", "energy_above_hull_meV_per_atom": 3, "magnetic_order": "none"}, "notes_on_the_results": {"notes": ["Within 1.5 eV of the Fermi level the density of states, per eV and atom and averaged over about 0.1 eV, is highest (1.86) at −1.15 eV. It stays above half of that from −2.33 to −0.88 eV, which reaches beyond those 1.5 eV. Within 1.5 eV of the Fermi level it is lowest (0.16) at +1.00 eV.", "The remaining notes are on the crystal's structure and ground state.", "Learned potentials relaxed some other structures of this formula and put them higher, and DFT didn't calculate them, so one may still be lower."]}, "run_times": {"this_property": ["Our DFT code, r²SCAN single point with density of states (8 atoms, 9×9×9 k-mesh, 17×17×17 k-mesh for the density of states): 21 s on 16 vCPUs (AMD EPYC)."]}}